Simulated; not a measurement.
{"title": "Ordered monolayers of R–OH (R = phenyl) on bare Ta(110)", "method": "Plane-wave PAW DFT in VASP 6.6.1, at 0 K with no vibrations. rev-vdW-DF2 relaxed the structures, and r²SCAN+rVV10, optB88-vdW and BEEF-vdW are single points on those. The three vdW-DFs use VASP's recommended PAW datasets at 500 eV, and r²SCAN+rVV10 harder ones at 600 eV. The single points have real-space projectors, a dipole correction and on a metal a finer mesh of k-points than the relaxations. Smearing is Gaussian, of 0.15 eV on a metal and otherwise 0.03, and energies are extrapolated to none. At each density, rigid molecules with extended chains were packed from random starts, the learned potential PET-MAD-S with D3 relaxed and varied the best of those, and DFT relaxed the lowest few. The free molecule is the lowest of up to four conformers, with its chain extended. Further searches started with a ring lying flat on the face, and at each density also with an upright molecule beside it. That one was free to leave the face.", "known_errors": "This kind of calculation missed our marks against measured monolayers, each of which was compared at its measured density, or else at the one with the lowest energy per molecule. For 33 layers the change of work function was off by 0.5 to 0.6 eV (69 to 87%, by the functional), mostly too negative, which is about as poor as guessing one value. Only 8 of those were measured from a clean face, and there rev-vdW-DF2 was off by 0.4 eV (56%). The tilts of 22 were off by 23° (109%), mostly too large. The thicknesses of 13 were off by 18%, and the densities of 18 by 19%, both mostly too small. The energies are unchecked. A second, harder search of 55 random layers found a packing over 0.1 eV lower for 3 of them, by up to 0.3 eV (16%). It moved their changes of work function, which depend strongly on the packing, by about 0.14 eV (12%) on average, and by up to 1.6 eV. Finer k-points moved 16 layers' energies by at most 0.02 eV (0.3% on average). The layer is a perfect crystal with at most three molecules in its cell, on a flat face. So small a cell can space the heads unevenly, which overstates a layer's crowding. A real layer has disordered chains, domains and pinholes, and may rebuild the face, as thiolates do on Cu, Ag and Au by binding adatoms. The search started from the stated form of the head, with acidic protons free to move, so another form may be lower. No barrier to forming the layer, or to its falling apart, was calculated. The energies leave out the entropy that a gas loses on binding, and any solvent, so they don't by themselves say which density forms. ", "face": {"name": "bare Ta(110)", "made": "The slab was cut from the bulk crystal, with 4 atomic layers. The lowest 2 are held at the bulk's places. It keeps the lattice constants of r²SCAN+rVV10, and was relaxed again in each layer's own cell."}, "molecule": {"formula": "C₆H₆O", "smiles": "Oc1ccccc1", "R": "phenyl"}, "equation": "R–OH → RO* + ½ H₂", "notation": "* marks what is on the face, and a negative energy is downhill from the clean face and the gas. A tilt is from the face's normal, and the thickness runs from the clean face's highest atom to each molecule's highest, both other than H, and is averaged over the cell's molecules. The change of work function is that of the vacuum level over the face, against that under the slab.", "layers": [{"molecules_per_nm²": 5.21, "area_per_molecule_Å²": 19.2, "molecules_in_the_cell": 2, "k_points": "6×8", "energy_of_the_equation_per_molecule_eV": {"rev-vdW-DF2": -2.29, "r²SCAN+rVV10": -2.52, "optB88-vdW": -2.46, "BEEF-vdW": -1.79}, "energy_per_area_in_rev-vdW-DF2_eV_per_nm²": -11.9, "change_of_work_function_eV": {"rev-vdW-DF2": -2.01, "r²SCAN+rVV10": -2.2, "optB88-vdW": -1.98, "BEEF-vdW": -1.96}, "work_function_of_the_clean_slab_eV": {"rev-vdW-DF2": 5.01, "r²SCAN+rVV10": 5.02, "optB88-vdW": 4.99, "BEEF-vdW": 5.01}, "tilt_of_each_tail_degrees": [13, 7], "thickness_Å": 5.5, "each_molecule's_bonds_to_the_face_Å": ["O–Ta 2.21, O–Ta 2.26, O–Ta 2.26", "O–Ta 2.24, O–Ta 2.27, O–Ta 2.31"], "packings_relaxed_with_the_potential": 80, "DFT's_other_packings_above_it_eV_per_molecule": [0.22, 0.29]}, {"molecules_per_nm²": 4.35, "area_per_molecule_Å²": 23.0, "molecules_in_the_cell": 2, "k_points": "5×8", "energy_of_the_equation_per_molecule_eV": {"rev-vdW-DF2": -2.72, "r²SCAN+rVV10": -3.09, "optB88-vdW": -2.68, "BEEF-vdW": -1.94}, "energy_per_area_in_rev-vdW-DF2_eV_per_nm²": -11.8, "change_of_work_function_eV": {"rev-vdW-DF2": -1.9, "r²SCAN+rVV10": -2.07, "optB88-vdW": -1.85, "BEEF-vdW": -1.8}, "work_function_of_the_clean_slab_eV": {"rev-vdW-DF2": 4.99, "r²SCAN+rVV10": 4.99, "optB88-vdW": 4.98, "BEEF-vdW": 5.0}, "tilt_of_each_tail_degrees": [89, 4], "thickness_Å": 4.1, "each_molecule's_bonds_to_the_face_Å": ["O–Ta 2.18, C–Ta 2.18, O–Ta 2.19, O–Ta 2.21, C–Ta 2.26, C–Ta 2.36, C–Ta 2.38, C–Ta 2.42, C–Ta 2.42, C–Ta 2.45, C–Ta 2.45, C–Ta 2.53, C–Ta 2.66, C–Ta 2.73", "O–Ta 2.23, O–Ta 2.29, O–Ta 2.29"], "packings_relaxed_with_the_potential": 69, "doubts": ["Some of these results are doubtful; see the notes after them."], "notes_on_the_results": {"doubts": ["A ring has leant over, and binds the metal through its own carbons, so its values are unlike an upright layer's, which in BEEF-vdW is often the lower."]}}, {"molecules_per_nm²": 3.72, "area_per_molecule_Å²": 26.8, "molecules_in_the_cell": 2, "k_points": "6×6", "energy_of_the_equation_per_molecule_eV": {"rev-vdW-DF2": -2.86, "r²SCAN+rVV10": -3.22, "optB88-vdW": -2.81, "BEEF-vdW": -2.16}, "energy_per_area_in_rev-vdW-DF2_eV_per_nm²": -10.6, "change_of_work_function_eV": {"rev-vdW-DF2": -1.87, "r²SCAN+rVV10": -2.05, "optB88-vdW": -1.83, "BEEF-vdW": -1.76}, "work_function_of_the_clean_slab_eV": {"rev-vdW-DF2": 5.02, "r²SCAN+rVV10": 5.02, "optB88-vdW": 5.0, "BEEF-vdW": 5.02}, "tilt_of_each_tail_degrees": [87, 5], "thickness_Å": 4.0, "each_molecule's_bonds_to_the_face_Å": ["O–Ta 2.15, C–Ta 2.28, O–Ta 2.30, C–Ta 2.32, C–Ta 2.33, C–Ta 2.33, C–Ta 2.38, C–Ta 2.38, C–Ta 2.43, C–Ta 2.44, C–Ta 2.49, C–Ta 2.63, C–Ta 2.94", "O–Ta 2.22, O–Ta 2.28, O–Ta 2.28"], "packings_relaxed_with_the_potential": 63, "doubts": ["Some of these results are doubtful; see the notes after them."], "notes_on_the_results": {"doubts": ["A ring has leant over, and binds the metal through its own carbons, so its values are unlike an upright layer's, which in BEEF-vdW is often the lower."]}}], "between_the_densities": {"molecules_per_nm²_with_the_lowest_energy_per_molecule": {"rev-vdW-DF2": 3.72, "r²SCAN+rVV10": 3.72, "optB88-vdW": 3.72, "BEEF-vdW": 3.72}, "one_density_is_within_0.05_eV_of_the_lowest_in_every_method": true, "energy_of_each_added_molecule_eV": {"from 3.72 to 4.35 per nm²": {"rev-vdW-DF2": -1.9, "r²SCAN+rVV10": -2.3, "optB88-vdW": -1.9, "BEEF-vdW": -0.6}, "from 4.35 to 5.21 per nm²": {"rev-vdW-DF2": -0.1, "r²SCAN+rVV10": 0.3, "optB88-vdW": -1.4, "BEEF-vdW": -1.0}}, "note": "An added molecule's energy is a small difference between two layers, which magnifies their errors several times."}, "structure_of_one_layer": {"molecules_per_nm²": 4.35, "cell_Å": [[2.852, 8.068, 0.0], [-5.705, 0.0, 0.0], [0.0, 0.0, 30.0]], "atoms_Å": ["Ta -1.90 1.34 1.00 held", "Ta -0.95 2.69 3.33 held", "Ta -0.01 4.03 5.66", "Ta 0.97 5.44 7.98", "Ta -2.85 4.03 1.00 held", "Ta -1.90 5.38 3.33 held", "Ta -0.96 6.73 5.65", "Ta -2.96 0.06 8.14", "Ta -4.75 1.34 1.00 held", "Ta -3.80 2.69 3.33 held", "Ta -2.84 4.03 5.66", "Ta -1.78 5.35 7.97", "Ta 0.00 4.03 1.00 held", "Ta 0.95 5.38 3.33 held", "Ta 1.87 6.70 5.60", "Ta -0.05 -0.01 7.84", "Ta -0.95 6.72 1.00 held", "Ta -2.85 0.00 3.33 held", "Ta -1.89 1.37 5.68", "Ta -0.83 2.66 8.02", "Ta 1.90 6.72 1.00 held", "Ta 0.00 0.00 3.33 held", "Ta -4.73 1.38 5.62", "Ta -3.79 2.72 8.04", "O -7.09 -0.97 9.29", "C -6.06 -0.24 9.98", "C -6.26 1.19 9.87", "C -5.13 2.14 9.96", "C -3.77 1.49 10.06", "C -3.64 0.07 10.30", "C -4.73 -0.81 9.92", "H -7.22 1.56 10.27", "H -5.25 2.94 10.70", "H -3.10 2.09 10.68", "H -2.90 -0.28 11.03", "H -4.60 -1.86 10.24", "O -3.33 4.49 9.43", "C -3.34 4.57 10.82", "C -2.23 4.13 11.55", "C -2.23 4.22 12.94", "C -3.33 4.76 13.61", "C -4.43 5.21 12.88", "C -4.45 5.10 11.49", "H -1.37 3.75 11.01", "H -1.37 3.86 13.50", "H -3.33 4.84 14.70", "H -5.29 5.64 13.39", "H -5.31 5.44 10.91"]}, "run_times": ["rev-vdW-DF2 relaxation of a molecule in VASP, with the learned potential PET-MAD-S choosing the steps (13 atoms): 161 s on 32 vCPUs (AMD EPYC).", "single points of a molecule in VASP, in rev-vdW-DF2, optB88-vdW, BEEF-vdW (13 atoms): 359 s on 32 vCPUs (AMD EPYC).", "single points of a molecule in VASP, in r²SCAN+rVV10 (13 atoms): 249 s on 32 vCPUs (AMD EPYC).", "rev-vdW-DF2 relaxation of a molecule in VASP, with the learned potential PET-MAD-S choosing the steps (2 atoms): 160 s on 8 vCPUs (AMD EPYC).", "single points of a molecule in VASP, in rev-vdW-DF2, optB88-vdW, BEEF-vdW (2 atoms): 206 s on 8 vCPUs (AMD EPYC).", "single points of a molecule in VASP, in r²SCAN+rVV10 (2 atoms): 183 s on 8 vCPUs (AMD EPYC).", "search over packings with the learned potential PET-MAD-S and D3, 9 runs (44 to 52 atoms): 169 to 313 s each on 32 vCPUs (AMD EPYC, Intel Xeon).", "rev-vdW-DF2 relaxation in VASP, with the learned potential PET-MAD-S choosing the steps, 19 runs (20 to 48 atoms): 506 to 3,779 s each on 16 vCPUs (AMD EPYC, Intel Xeon).", "single points in VASP, in rev-vdW-DF2, optB88-vdW, BEEF-vdW, 5 runs (20 to 48 atoms): 1,692 to 2,664 s each on 16 vCPUs (AMD EPYC).", "single points in VASP, in r²SCAN+rVV10, 6 runs (20 to 52 atoms): 2,512 to 4,507 s each on 32 vCPUs (AMD EPYC, Intel Xeon).", "single points in VASP, in rev-vdW-DF2, with spin, 2 runs (44 to 48 atoms): 728 to 1,297 s each on 16 vCPUs (AMD EPYC).", "rev-vdW-DF2 relaxation in VASP, with the learned potential PET-MAD-S choosing the steps, 4 runs (52 atoms): 1,449 to 1,947 s each on 32 vCPUs (AMD EPYC, Intel Xeon).", "single points in VASP, in rev-vdW-DF2, optB88-vdW, BEEF-vdW (52 atoms): 2,903 s on 32 vCPUs (AMD EPYC).", "single points in VASP, in rev-vdW-DF2, with spin (52 atoms): 959 s on 32 vCPUs (AMD EPYC)."]}